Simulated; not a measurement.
{"property": "how strain changes a point defect's energies", "host": "hexagonal La2O3", "formula": "La2O3", "defect": "Y on a site of La paired with a vacancy of O", "symbol": "Y_La–v_O", "method": "Plane-wave PAW DFT, in a supercell of 120 sites with one k-point away from Γ, Gaussian smearing of 0.01 eV and no symmetry, at 0 K and without vibrations, dispersion or spin–orbit coupling. Each charge starts from its own lowest site, structure and spin, which a search of many sites, rebonded shapes and random moves had found in r²SCAN and HSE06, without strain and with an older build. HSE06 relaxed the atoms to 0.005 eV/Å without strain, and to 0.01 at each strain of the series. DD-r²SCAN and r²SCAN each moved the atoms again, without strain. Each method has its own lattice and elastic constants, and its cutoff's middle is 510 eV in HSE06, 570 eV in DD-r²SCAN and 570 eV in r²SCAN. DD-r²SCAN is a dielectric-dependent global hybrid on r²SCAN, whose 22.5% of exact exchange is the inverse of r²SCAN's optical permittivity. Each relaxed cell was searched for lower electronic states, with an open shell's net spin held. A strained one starts from the unstrained structure and magnetic order, so another form may come lower under strain. Dipoles come from the stress less the perfect supercell's, averaged over the defect's own symmetry. Charged formation energies have Kumagai and Oba's correction, with r²SCAN's static permittivity and its slope in the strain. Their dipoles take the band edge's own slope, in place of the program's estimated offset.", "known_error": "Against measurements, and as a share of their mean size, HSE06 missed the volumes of 12 dopants in Si, Ge, GaAs and diamond by 20% on average, the pressure shifts of 16 levels in Si, Ge, GaAs and InP by 19%, and the traceless dipoles of 6 defects in Si and diamond by 26%, with every clear sign right. Most of those levels' shifts are largely the band's own. No other host was checked, and so no oxide or nitride.", "definitions": "Strain and stress are positive in tension. The conventional cell's a lies along x and its b in the plane of x and y, and tensors are listed as xx, yy, zz, yz, xz and xy. The elastic dipole is minus the formation energy's slope in the strain, with the atoms' chemical potentials fixed. The relaxation volume is that energy's slope in the pressure, where 1 Å³ is 6.24 meV/GPa. It's the crystal's change of volume at a fixed number of sites. An atom's listed neighbours are only its nearest, and may leave out bonds that are over about a tenth longer. So these volumes and the series leave out the new site that a vacancy's atom may take elsewhere, which its formation volume and enthalpy would include. A charged defect's values depend on where its electrons go, and have the Fermi level tied to the valence band's top unless they name the conduction band. Where a strain splits either edge, dipoles and slopes take its mean, while the series takes the highest valence state and the lowest conduction one. In this host two valleys of the valence band's top are nearly level, so its slope is a blend of theirs. Under biaxial strain the crystal is a film on the named plane with a free face, and under uniaxial stress a bar along the named direction with free sides, both by linear elasticity. Slopes are for the printed orientation under each equivalent plane or direction. The series takes at each sign the one that lowers the energy most, as if the defect could turn. Each charge is oriented and turned by itself, so the difference of two charges' printed slopes needn't be a level's. The values hold only for the printed form and its copies under the host's symmetry. Any form on an unlike site or along an unlike bond wasn't strained, though it can lie close in energy and have slopes of the other sign.", "notes": ["By the search it can also take the charge -2, at which it wasn't strained.", "All the methods share a supercell and k-point that needn't have the host's symmetry. Where an unpaired electron has nearly equal orbitals to choose from, that can pick one or turn the dipole."], "host_crystal": {"space_group": "P-3m1", "a_b_c_Å": {"HSE06": [3.919, 3.919, 6.139], "DD-r²SCAN": [3.923, 3.923, 6.111], "r²SCAN": [3.935, 3.935, 6.127]}, "volume_per_atom_Å3": {"HSE06": 16.33, "DD-r²SCAN": 16.29, "r²SCAN": 16.43}, "bulk_modulus_GPa": {"HSE06": 117, "DD-r²SCAN": 121, "r²SCAN": 116}, "elastic_constants_in_HSE06_GPa": {"C11": 215, "C12": 127, "C13": 83, "C14": 35, "C24": -35, "C33": 138, "C44": 63, "C56": 35, "C66": 44}, "band_gap_eV": {"HSE06": 5.28, "DD-r²SCAN": 6.05, "r²SCAN": 4.23}, "gap_under_pressure_meV_per_GPa": {"HSE06": 5.2, "DD-r²SCAN": 3.0, "r²SCAN": 1.8}, "dipole_to_add_per_unit_charge_for_the_conduction_band_in_HSE06_eV": [3.6, 3.6, -1.3, 0.0, 0.0, 0.0]}, "states": [{"charge": 2, "net_spin_μB": 0, "structure_in_HSE06": {"point_group_within_0.1_Å": "3m", "in_words": "One Y has 6 O at 2.26 to 2.38 Å, and lies 0.21 Å from a site of La, which in the perfect crystal has 7 neighbours at a mean 2.53 Å. A site of O, which in the perfect crystal has 4 neighbours at a mean 2.38 Å, is empty, with 3 La at 2.49 to 2.50 Å and 1 Y at 2.65 Å from its middle. The host's other largest moves are O by 0.35 Å, O by 0.35 Å, O by 0.34 Å and O by 0.32 Å.", "nearest_atoms_Å": ["Y 0.00 0.00 1.33", "O 1.72 0.99 0.26", "O 0.00 -1.99 0.25", "O -1.72 0.99 0.26", "O 0.00 2.02 2.59", "O 1.76 -1.02 2.58", "O -1.76 -1.02 2.58", "La 0.00 -2.36 -2.10", "La -2.06 1.18 -2.10", "La 2.06 1.18 -2.10", "O 0.00 2.02 -3.30"]}, "Bader_charges_and_volumes_in_HSE06": "Y +2.22 e and 12.9 Å³; the perfect host's La +2.13 e and 18.6 Å³; the perfect host's O -1.42 e and 14.8 Å³", "elastic_dipole_eV": {"HSE06": [-4.8, -4.8, 0.5, 0.0, 0.0, 0.0], "DD-r²SCAN": [-6.6, -6.6, 0.0, 0.0, 0.0, 0.0], "r²SCAN": [-7.2, -7.2, 1.2, 0.0, 0.0, 0.0]}, "relaxation_volume_Å3": {"HSE06": -2.2, "DD-r²SCAN": -3.2, "r²SCAN": -2.6}, "relaxation_volume_with_the_Fermi_level_at_the_conduction_band_Å3": {"HSE06": -0.5, "DD-r²SCAN": -2.3, "r²SCAN": -2.0}, "slopes_of_the_formation_energy": {"meV_per_%_of_biaxial_strain": {"(0 0 1)": {"HSE06": 102, "DD-r²SCAN": 132, "r²SCAN": 158}}, "meV_per_%_of_strain_under_uniaxial_stress": {"[1 0 0], [1 1 0], [0 1 0]": {"HSE06": 17, "DD-r²SCAN": 25, "r²SCAN": 30}}}}, {"charge": 1, "net_spin_μB": 1, "structure_in_HSE06": {"point_group_within_0.04_Å": "m", "in_words": "One Y has 4 O at 2.19 to 2.27 Å and 2 O at 2.62 Å, and lies 0.18 Å from a site of La, which in the perfect crystal has 7 neighbours at a mean 2.53 Å. A site of O, which in the perfect crystal has 6 neighbours at a mean 2.73 Å, is empty, with 5 La at 2.80 to 2.84 Å and 1 Y at 2.90 Å from its middle. The largest moments, in μB, are 0.15 on La, 0.15 on La, 0.14 on La and 0.14 on La.", "nearest_atoms_Å": ["Y -1.03 0.60 -0.82", "O -2.86 1.66 -1.37", "O 0.95 1.54 -1.27", "O -0.86 -1.59 -1.28", "O -0.96 0.56 -3.09", "O -2.77 -0.51 0.78", "O -0.94 2.67 0.79", "La 3.04 0.58 -0.72", "La 1.02 1.74 2.38", "La -1.00 -1.75 2.38", "La 1.02 -2.93 -0.73", "La 3.09 -1.79 2.39"]}, "Bader_charges_and_volumes_in_HSE06": "Y +2.17 e and 14.1 Å³", "elastic_dipole_eV": {"HSE06": [-1.4, -1.8, -1.3, -0.1, 0.1, -0.4], "DD-r²SCAN": [-1.8, -2.3, -1.5, -0.1, 0.2, -0.5], "r²SCAN": [-2.1, -2.7, -1.1, -0.1, 0.2, -0.5]}, "relaxation_volume_Å3": {"HSE06": -1.9, "DD-r²SCAN": -2.2, "r²SCAN": -2.1}, "relaxation_volume_with_the_Fermi_level_at_the_conduction_band_Å3": {"HSE06": -1.1, "DD-r²SCAN": -1.7, "r²SCAN": -1.8}, "slopes_of_the_formation_energy": {"meV_per_%_of_biaxial_strain": {"(0 0 1)": {"HSE06": 16, "DD-r²SCAN": 23, "r²SCAN": 34}}, "meV_per_%_of_strain_under_uniaxial_stress": {"[1 0 0], [0 1 0]": {"HSE06": -1, "DD-r²SCAN": -1, "r²SCAN": 1}, "[1 1 0]": {"HSE06": 11, "DD-r²SCAN": 15, "r²SCAN": 17}}}}, {"charge": 0, "net_spin_μB": 0, "structure_in_HSE06": {"point_group_within_0.1_Å": "m", "in_words": "One Y has 4 O at 2.21 to 2.29 Å and 2 O at 2.78 to 2.79 Å, and lies 0.16 Å from a site of La, which in the perfect crystal has 7 neighbours at a mean 2.53 Å. A site of O, which in the perfect crystal has 6 neighbours at a mean 2.73 Å, is empty, with 5 La at 2.76 to 2.80 Å and 1 Y at 2.84 Å from its middle.", "nearest_atoms_Å": ["Y 0.00 -1.15 -0.83", "O 0.00 -3.30 -1.34", "O 1.86 -0.03 -1.34", "O -1.86 -0.03 -1.34", "O 0.00 -1.13 -3.12", "La -1.99 2.26 -0.72", "La 1.99 2.26 -0.72", "La 1.98 -0.03 2.38", "O 1.93 -2.24 0.84", "La -1.98 -0.03 2.38", "O -1.93 -2.25 0.84", "La 0.00 3.47 2.39"]}, "elastic_dipole_eV": {"HSE06": [-0.6, -0.5, 0.9, -0.2, 0.0, 0.0], "DD-r²SCAN": [-1.1, -0.8, 0.7, -0.1, 0.0, 0.0], "r²SCAN": [-1.1, -0.6, 0.1, -0.1, 0.0, 0.0]}, "relaxation_volume_Å3": {"HSE06": 0.5, "DD-r²SCAN": 0.1, "r²SCAN": -0.3}, "slopes_of_the_formation_energy": {"meV_per_%_of_biaxial_strain": {"(0 0 1)": {"HSE06": 22, "DD-r²SCAN": 27, "r²SCAN": 19}}, "meV_per_%_of_strain_under_uniaxial_stress": {"[1 0 0]": {"HSE06": 2, "DD-r²SCAN": 7, "r²SCAN": 7}, "[1 1 0], [0 1 0]": {"HSE06": 4, "DD-r²SCAN": 4, "r²SCAN": 2}}}}], "levels": [{"transition": "(+2/+1)", "notes": ["These charges' lowest forms are different centres, on unlike sites, along unlike axes or with their parts exchanged. So this level and its shifts hold only if the defect can move from one to the other."], "above_the_valence_band_eV": {"HSE06": 3.93, "DD-r²SCAN": 4.35, "r²SCAN": 3.2}, "growth_of_its_distance_from_the_valence_band_meV_per_GPa": {"HSE06": 1, "DD-r²SCAN": 6, "r²SCAN": 3}, "growth_of_its_distance_from_the_conduction_band_meV_per_GPa": {"HSE06": 4, "DD-r²SCAN": -3, "r²SCAN": -1}}, {"transition": "(+1/0)", "above_the_valence_band_eV": {"HSE06": 4.16, "DD-r²SCAN": 4.69, "r²SCAN": 3.5}, "growth_of_its_distance_from_the_valence_band_meV_per_GPa": {"HSE06": 15, "DD-r²SCAN": 15, "r²SCAN": 12}, "growth_of_its_distance_from_the_conduction_band_meV_per_GPa": {"HSE06": -10, "DD-r²SCAN": -12, "r²SCAN": -10}}], "agreement_of_the_methods": "Each of the defect's volumes and slopes has 3 methods. Of the 12 that aren't close to zero, they agree on every sign, and their range is a median 36% of the largest size. They agree on the order of the charges' volumes.", "series_in_HSE06": {"hydrostatic_pressure": {"volume_change_%": [-1.5, 0.0, 1.5], "pressure_GPa": [1.81, 0.0, -1.7], "band_gap_eV": [5.284, 5.28, 5.272], "charge_+2": {"change_in_formation_energy_meV": [-26, 0, 8], "the_same_at_the_conduction_band_meV": [-17, 0, -7], "mean_distance_from_Y_to_its_6_nearest_O_Å": [2.317, 2.322, 2.326], "mean_distance_from_an_empty_site_of_O_to_its_neighbours_Å": [2.519, 2.534, 2.549]}, "charge_+1": {"change_in_formation_energy_meV": [-23, 0, 13], "the_same_at_the_conduction_band_meV": [-19, 0, 5], "mean_distance_from_Y_to_its_4_nearest_O_Å": [2.229, 2.236, 2.247], "mean_distance_from_an_empty_site_of_O_to_its_neighbours_Å": [2.806, 2.828, 2.851]}, "charge_0": {"change_in_formation_energy_meV": [0, 0, -11], "mean_distance_from_Y_to_its_4_nearest_O_Å": [2.242, 2.241, 2.235], "mean_distance_from_an_empty_site_of_O_to_its_neighbours_Å": [2.764, 2.785, 2.808]}, "(+2/+1)_between_different_centres_above_the_valence_band_eV": [3.935, 3.932, 3.937], "(+1/0)_above_the_valence_band_eV": [4.179, 4.155, 4.132]}, "biaxial_strain_on_(0 0 1)": {"strain_%": [-2.0, -1.0, 0.0, 1.0, 2.0], "stress_GPa": [-5.24, -2.52, 0.0, 2.3, 4.39], "volume_change_per_unit_strain": 0.79, "band_gap_eV": [5.377, 5.353, 5.28, 5.163, 5.05], "rise_of_the_valence_top_beyond_its_mean_slope_meV": [62, 15, 0, 29, 56], "charge_+2": {"change_in_formation_energy_meV": [-142, -85, 0, 139, 233], "the_same_at_the_conduction_band_meV": [53, 62, 0, -95, -226], "mean_distance_from_Y_to_its_6_nearest_O_Å": [2.31, 2.318, 2.322, 2.326, 2.33], "mean_distance_from_an_empty_site_of_O_to_its_neighbours_Å": [2.504, 2.52, 2.534, 2.547, 2.56]}, "charge_+1": {"change_in_formation_energy_meV": [13, -5, 0, 39, 62], "the_same_at_the_conduction_band_meV": [110, 68, 0, -78, -167], "mean_distance_from_Y_to_its_4_nearest_O_Å": [2.215, 2.224, 2.236, 2.252, 2.272], "mean_distance_from_an_empty_site_of_O_to_its_neighbours_Å": [2.809, 2.819, 2.828, 2.838, 2.849]}, "charge_0": {"change_in_formation_energy_meV": [-55, -25, 0, 19, 26], "mean_distance_from_Y_to_its_4_nearest_O_Å": [2.227, 2.234, 2.241, 2.25, 2.27], "mean_distance_from_an_empty_site_of_O_to_its_neighbours_Å": [2.767, 2.777, 2.785, 2.794, 2.804]}, "(+2/+1)_between_different_centres_above_the_valence_band_eV": [4.087, 4.012, 3.932, 3.833, 3.762], "(+1/0)_above_the_valence_band_eV": [4.088, 4.136, 4.155, 4.135, 4.12]}, "uniaxial_stress_along_[1 0 0]_unless_another_is_named": {"strain_%": [-1.0, 0.0, 1.0], "stress_GPa": [-0.83, 0.0, 0.81], "volume_change_per_unit_strain": 0.13, "band_gap_eV": [5.257, 5.28, 5.249], "rise_of_the_valence_top_beyond_its_mean_slope_meV": [35, 0, 14], "charge_+2": {"change_in_formation_energy_meV": [43, 0, 39], "the_same_at_the_conduction_band_meV": [-2, 0, -22], "mean_distance_from_Y_to_its_6_nearest_O_Å": [2.321, 2.322, 2.323], "mean_distance_from_an_empty_site_of_O_to_its_neighbours_Å": [2.531, 2.534, 2.536]}, "charge_+1": {"direction": ["[1 1 0]", null, "[1 0 0]"], "change_in_formation_energy_meV": [24, 0, 12], "the_same_at_the_conduction_band_meV": [1, 0, -19], "mean_distance_from_Y_to_its_4_nearest_O_Å": [2.237, 2.236, 2.24], "mean_distance_from_an_empty_site_of_O_to_its_neighbours_Å": [2.827, 2.828, 2.83]}, "charge_0": {"direction": ["[1 1 0]", null, "[1 0 0]"], "change_in_formation_energy_meV": [-9, 0, 1], "mean_distance_from_Y_to_its_4_nearest_O_Å": [2.236, 2.241, 2.233], "mean_distance_from_an_empty_site_of_O_to_its_neighbours_Å": [2.785, 2.785, 2.788]}, "(+2/+1)_between_different_centres_above_the_valence_band_eV": [3.913, 3.932, 3.905], "(+1/0)_above_the_valence_band_eV": [4.123, 4.155, 4.144]}}, "run_times": ["HSE06 relaxation and search for lower states of the perfect supercell, in the DFT code (120 atoms): 48 s on one H200.", "HSE06 relaxation and search for lower states, in the DFT code, 3 runs (119 atoms): 30 to 42 s each on one H100.", "HSE06 relaxations and searches for lower states under strain of the perfect supercell, in the DFT code, 4 runs (120 atoms): 49 to 87 s each on one H200.", "HSE06 relaxations and searches for lower states under strain, in the DFT code, 3 runs (119 atoms): 190 to 245 s each on one H100.", "DD-r²SCAN relaxation and search for lower states of the perfect supercell, in the DFT code (120 atoms): 39 s on one H200.", "DD-r²SCAN relaxation and search for lower states, in the DFT code, 3 runs (119 atoms): 42 to 67 s each on one H100.", "r²SCAN relaxation and search for lower states of the perfect supercell, in the DFT code (120 atoms): 177 s on 8 vCPUs (AMD EPYC).", "r²SCAN relaxation and search for lower states, in the DFT code, 3 runs (119 atoms): 1,098 to 1,589 s each on 8 vCPUs (Intel Xeon)."]}